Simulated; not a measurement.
{"series": "Thermal ALD from NiCp(NO) and SiH3N(CH3)2", "what_changes": "the film or its face", "about": "These values are gathered from the members' own records, and the series may have further members that aren't given here. A pair of members is compared in the methods that have both. The methods disagree on it if two put it in opposite orders, each by more than any stated margin, and it's otherwise too close to tell if one is within that margin. Signs are counted likewise. A percentage is null where the mean size is within the margin. Agreement between methods doesn't show that they're right.", "quantities": [{"quantity": "the lowest temperature at which the precursor by itself goes on depositing its metal, or a carbide, nitride, oxide or phosphide of it, in K", "methods_and_checks": ["Our own mean-field simulations of thermal ALD on one face of the film, every 25 °C from 50 to 650 °C, with rate constants from plane-wave DFT: rev-vdW-DF2's structures and vibrations, and each functional's single points. Doses are 10 Pa of the precursor for 2 s and 100 Pa of each co-reactant for 10 s. optB88-vdW is close kin to rev-vdW-DF2, and RPBE has no dispersion, which can give a molecule a false barrier to landing. The model has only the film's own surface and buries free carbon only where a quantity says so, so it can miss the decomposition that ends a real window. It assumes that by-products never return, so that an uphill cycle can run, that a dose of Si or B limits itself, and that just one layer of a compound film can react in a cycle, and mixes freely. It also assumes that H and a co-reactant's own species don't crowd the precursor's, though in DFT's layers they do. Many windows rest on that, so a note gives rev-vdW-DF2's value with shared crowding where it differs. Each cycle has its own list of steps, whose choice can change a carbon-bearing precursor's growth hundreds of times, and decide whether there is any. A full layer can jam, since a step's products need their whole size in it, which can give a false lack of growth. Growth can be very sensitive to those sizes: making one residue 7% smaller cut one cycle's a hundredfold, and giving fragments that differ only in H their own sizes, in place of one, moved some onsets by over 200 K, in several functionals alike. Growth counts as the film's where it's near its composition, the precursor doesn't go on depositing with its residues, and no one foreign solid stays favoured, with over one atom a nm² of its foreign elements on the face, through all the doses (in unlimited growth, the precursor's) of the last cycle, or of most of the last ones where they swing. One usually is after some dose, so a real film may be impure. Growth doesn't count as self-limited where a longer dose of the precursor, or of a co-reactant with Al or Zn, was found to raise the deposit steeply, to several layers. All four functionals put every checked deposition from a halide, a carbonyl or RuO4 too far uphill, by about half of its enthalpy's mean size, so a lack of growth, or etching, may be false even where they agree. This model missed our pass mark against published processes (70% of each outcome right, and temperatures within 50 K, better than guessing their median and 75% in order). So did an earlier version, whose cases guided its changes. It ran at its own doses, on flat faces, and is fitted to no case, but wasn't built blind to any. Growth counted, self-limited or not, at any temperature that the paper tried, unless one foreign solid stayed favoured. The figures are rev-vdW-DF2's. Its new cases are too few for a pass. Of 6 processes that grew the metal, it grew it in 3, but all of those are just old cases with one more dose. In 6 that grew an oxide or a nitride, it grew no metal, but nothing else either. For 7 precursors, its temperatures of decomposition were a mean 219 K from the published ones (42% of the absolute temperature; +162 K with its sign), or 120 K (23%; +40 K) if their carbon can become graphite, against 85 K for guessing their median. Many of the published ones are only upper bounds, and one is disputed. On the old cases, which are no test of the changes, it grew the metal in 19 of the 24 that did (RPBE in 4, and rev-vdW-DF2 in 2 if every adsorbate crowds every other), and wrongly in 3 of the 11 that didn't. It was off by 78 K (16%; +58 K) in 18 lowest reported temperatures of growth, against 47 K for guessing, and by 267 K (50%; +255 K) in 8 of decomposition, or 126 K (24%; +37 K) with graphite, against 86 K. Temperatures outside 50 to 650 °C count as those ends, and without graphite 9 of the 15 precursors didn't decompose below 650 °C. Most of the processes that grew the metal burn the ligands of Ru, Rh or Ir, and none confirms the model's growth from a chloride, or of a silicide or an aluminide. The model also missed our pass mark on published processes for Co, Cu, Ni, Pt, W and four nitrides, with no silicide or aluminide among them. They were listed beforehand, but the model was then changed after runs on closely related cycles, and a few weren't calculated. In rev-vdW-DF2 it grew the metal in 13 of 15 that did (7 if every adsorbate crowds every other, and 4 in RPBE), though two of those were only a Cu precursor's own decomposition. The count stayed at 13 until more of nitrogen's steps were added, which made it 14, but that came after these results had been seen, so the gain is no test. It grew the metal in just 2 of 12 more that had been set aside as poorer tests. It grew a conducting nitride in 2 of 10 that did, and only from 450 °C. Of 28 that gave an oxide, another nitride or nothing, it wrongly grew the conductor in 11 (4 with that crowding), and nothing in 14. With O₂ or O₃ as the only co-reactant, all 12 processes of Co, Cu, Ni and W really gave oxides, but it gave the metal in 7. It was off by a mean 122 K (23% of the absolute temperature; +89 K with its sign) in 11 lowest reported temperatures of growth, most of all on the nitrides, against 79 K for guessing their median. In 11 temperatures of decomposition, many only bounds and none on Cu or Ni, it was off by 264 K (51%; +264 K), or 135 K (26%; +84 K) with graphite, against 66 K. Those figures count as 650 °C the 2 that didn't grow below that, and the 7 that didn't decompose (1 with graphite)."], "members": [{"member": "NiSi(010)", "note": "With shared crowding, 848 K. Any metal from the precursor by itself grows at this compound face's rates, though it would soon cover the face, so such growth may be false. The precursor's carbon has no sink in the model's main runs, so any that stays shuts the face, and limits the growth by assumption. A lack of deposition by the precursor alone, or a window's upper end, is therefore no sign that it's stable. In the other limit, if its carbon can also become graphite with no barrier, which may be too easy, the precursor alone still stops up to 650 °C in rev-vdW-DF2. Other residues, or fragments that don't reach bare C, can still shut the face, so that is no sign of stability either. Near or below the simulated amounts of N* and O*, DFT's layers rebuild the face or react, so their saturation is unsure, and a real face may go on reacting.", "rev-vdW-DF2": 823.0, "r²SCAN+rVV10": 873.0, "optB88-vdW": 823.0, "RPBE": 823.0}, {"member": "NiSi(111)", "note": "No temperature can be given in rev-vdW-DF2, r²SCAN+rVV10, optB88-vdW and RPBE. With shared crowding, 823 K. The precursor's carbon has no sink in the model's main runs, so any that stays shuts the face, and limits the growth by assumption. A lack of deposition by the precursor alone, or a window's upper end, is therefore no sign that it's stable. In the other limit, if its carbon can also become graphite with no barrier, which may be too easy, the precursor alone still stops up to 650 °C in rev-vdW-DF2. Other residues, or fragments that don't reach bare C, can still shut the face, so that is no sign of stability either. Near or below the simulated amounts of (Cp)*, N* and O*, DFT's layers rebuild the face or react, so their saturation is unsure, and a real face may go on reacting."}, {"member": "NiSi₂(111)", "note": "No temperature can be given in r²SCAN+rVV10, optB88-vdW and RPBE. Any metal from the precursor by itself grows at this compound face's rates, though it would soon cover the face, so such growth may be false. The precursor's carbon has no sink in the model's main runs, so any that stays shuts the face, and limits the growth by assumption. A lack of deposition by the precursor alone, or a window's upper end, is therefore no sign that it's stable. In the other limit, if its carbon can also become graphite with no barrier, which may be too easy, the precursor alone still stops up to 650 °C in rev-vdW-DF2. Other residues, or fragments that don't reach bare C, can still shut the face, so that is no sign of stability either. Near or below the simulated amounts of N* and O*, DFT's layers rebuild the face or react, so their saturation is unsure, and a real face may go on reacting.", "rev-vdW-DF2": 923.0}, {"member": "δ-Ni₂Si(100)", "note": "No temperature can be given in rev-vdW-DF2, r²SCAN+rVV10, optB88-vdW and RPBE. With shared crowding, 798 K. As the precursor lands, a ligand already lets go of much of its hold on the metal, so its binding includes that, and its first barriers aren't those of the whole molecule. Whether a search finds such a form is partly chance, and can make similar precursors' binding differ by over 2 eV. The precursor's carbon has no sink in the model's main runs, so any that stays shuts the face, and limits the growth by assumption. A lack of deposition by the precursor alone, or a window's upper end, is therefore no sign that it's stable. In the other limit, if its carbon can also become graphite with no barrier, which may be too easy, the precursor alone first goes on depositing at 475 °C in rev-vdW-DF2. Only bare C atoms and chains become graphite, so any other fragments can jam the face, and delay that by over 100 K."}]}, {"quantity": "the lowest temperature at which one dose of the precursor by itself leaves a C atom a nm² in broken ligands, in K", "methods_and_checks": ["Our own mean-field simulations of thermal ALD on one face of the film, every 25 °C from 50 to 650 °C, with rate constants from plane-wave DFT: rev-vdW-DF2's structures and vibrations, and each functional's single points. Doses are 10 Pa of the precursor for 2 s and 100 Pa of each co-reactant for 10 s. optB88-vdW is close kin to rev-vdW-DF2, and RPBE has no dispersion, which can give a molecule a false barrier to landing. The model has only the film's own surface and buries free carbon only where a quantity says so, so it can miss the decomposition that ends a real window. It assumes that by-products never return, so that an uphill cycle can run, that a dose of Si or B limits itself, and that just one layer of a compound film can react in a cycle, and mixes freely. It also assumes that H and a co-reactant's own species don't crowd the precursor's, though in DFT's layers they do. Many windows rest on that, so a note gives rev-vdW-DF2's value with shared crowding where it differs. Each cycle has its own list of steps, whose choice can change a carbon-bearing precursor's growth hundreds of times, and decide whether there is any. A full layer can jam, since a step's products need their whole size in it, which can give a false lack of growth. Growth can be very sensitive to those sizes: making one residue 7% smaller cut one cycle's a hundredfold, and giving fragments that differ only in H their own sizes, in place of one, moved some onsets by over 200 K, in several functionals alike. Growth counts as the film's where it's near its composition, the precursor doesn't go on depositing with its residues, and no one foreign solid stays favoured, with over one atom a nm² of its foreign elements on the face, through all the doses (in unlimited growth, the precursor's) of the last cycle, or of most of the last ones where they swing. One usually is after some dose, so a real film may be impure. Growth doesn't count as self-limited where a longer dose of the precursor, or of a co-reactant with Al or Zn, was found to raise the deposit steeply, to several layers. All four functionals put every checked deposition from a halide, a carbonyl or RuO4 too far uphill, by about half of its enthalpy's mean size, so a lack of growth, or etching, may be false even where they agree. This model missed our pass mark against published processes (70% of each outcome right, and temperatures within 50 K, better than guessing their median and 75% in order). So did an earlier version, whose cases guided its changes. It ran at its own doses, on flat faces, and is fitted to no case, but wasn't built blind to any. Growth counted, self-limited or not, at any temperature that the paper tried, unless one foreign solid stayed favoured. The figures are rev-vdW-DF2's. Its new cases are too few for a pass. Of 6 processes that grew the metal, it grew it in 3, but all of those are just old cases with one more dose. In 6 that grew an oxide or a nitride, it grew no metal, but nothing else either. For 7 precursors, its temperatures of decomposition were a mean 219 K from the published ones (42% of the absolute temperature; +162 K with its sign), or 120 K (23%; +40 K) if their carbon can become graphite, against 85 K for guessing their median. Many of the published ones are only upper bounds, and one is disputed. On the old cases, which are no test of the changes, it grew the metal in 19 of the 24 that did (RPBE in 4, and rev-vdW-DF2 in 2 if every adsorbate crowds every other), and wrongly in 3 of the 11 that didn't. It was off by 78 K (16%; +58 K) in 18 lowest reported temperatures of growth, against 47 K for guessing, and by 267 K (50%; +255 K) in 8 of decomposition, or 126 K (24%; +37 K) with graphite, against 86 K. Temperatures outside 50 to 650 °C count as those ends, and without graphite 9 of the 15 precursors didn't decompose below 650 °C. Most of the processes that grew the metal burn the ligands of Ru, Rh or Ir, and none confirms the model's growth from a chloride, or of a silicide or an aluminide. The model also missed our pass mark on published processes for Co, Cu, Ni, Pt, W and four nitrides, with no silicide or aluminide among them. They were listed beforehand, but the model was then changed after runs on closely related cycles, and a few weren't calculated. In rev-vdW-DF2 it grew the metal in 13 of 15 that did (7 if every adsorbate crowds every other, and 4 in RPBE), though two of those were only a Cu precursor's own decomposition. The count stayed at 13 until more of nitrogen's steps were added, which made it 14, but that came after these results had been seen, so the gain is no test. It grew the metal in just 2 of 12 more that had been set aside as poorer tests. It grew a conducting nitride in 2 of 10 that did, and only from 450 °C. Of 28 that gave an oxide, another nitride or nothing, it wrongly grew the conductor in 11 (4 with that crowding), and nothing in 14. With O₂ or O₃ as the only co-reactant, all 12 processes of Co, Cu, Ni and W really gave oxides, but it gave the metal in 7. It was off by a mean 122 K (23% of the absolute temperature; +89 K with its sign) in 11 lowest reported temperatures of growth, most of all on the nitrides, against 79 K for guessing their median. In 11 temperatures of decomposition, many only bounds and none on Cu or Ni, it was off by 264 K (51%; +264 K), or 135 K (26%; +84 K) with graphite, against 66 K. Those figures count as 650 °C the 2 that didn't grow below that, and the 7 that didn't decompose (1 with graphite)."], "members": [{"member": "NiSi(010)", "note": "Perhaps lower in rev-vdW-DF2, r²SCAN+rVV10, optB88-vdW and RPBE. With shared crowding, 498 K. Any metal from the precursor by itself grows at this compound face's rates, though it would soon cover the face, so such growth may be false. The precursor's carbon has no sink in the model's main runs, so any that stays shuts the face, and limits the growth by assumption. A lack of deposition by the precursor alone, or a window's upper end, is therefore no sign that it's stable. In the other limit, if its carbon can also become graphite with no barrier, which may be too easy, the precursor alone still stops up to 650 °C in rev-vdW-DF2. Other residues, or fragments that don't reach bare C, can still shut the face, so that is no sign of stability either. Near or below the simulated amounts of N* and O*, DFT's layers rebuild the face or react, so their saturation is unsure, and a real face may go on reacting.", "rev-vdW-DF2": 323.0, "r²SCAN+rVV10": 323.0, "optB88-vdW": 323.0, "RPBE": 323.0}, {"member": "NiSi(111)", "note": "With shared crowding, 548 K. The precursor's carbon has no sink in the model's main runs, so any that stays shuts the face, and limits the growth by assumption. A lack of deposition by the precursor alone, or a window's upper end, is therefore no sign that it's stable. In the other limit, if its carbon can also become graphite with no barrier, which may be too easy, the precursor alone still stops up to 650 °C in rev-vdW-DF2. Other residues, or fragments that don't reach bare C, can still shut the face, so that is no sign of stability either. Near or below the simulated amounts of (Cp)*, N* and O*, DFT's layers rebuild the face or react, so their saturation is unsure, and a real face may go on reacting.", "rev-vdW-DF2": 373.0, "r²SCAN+rVV10": 373.0, "optB88-vdW": 373.0, "RPBE": 448.0}, {"member": "NiSi₂(111)", "note": "Perhaps lower in rev-vdW-DF2, r²SCAN+rVV10 and optB88-vdW. With shared crowding, 498 K. Any metal from the precursor by itself grows at this compound face's rates, though it would soon cover the face, so such growth may be false. The precursor's carbon has no sink in the model's main runs, so any that stays shuts the face, and limits the growth by assumption. A lack of deposition by the precursor alone, or a window's upper end, is therefore no sign that it's stable. In the other limit, if its carbon can also become graphite with no barrier, which may be too easy, the precursor alone still stops up to 650 °C in rev-vdW-DF2. Other residues, or fragments that don't reach bare C, can still shut the face, so that is no sign of stability either. Near or below the simulated amounts of N* and O*, DFT's layers rebuild the face or react, so their saturation is unsure, and a real face may go on reacting.", "rev-vdW-DF2": 323.0, "r²SCAN+rVV10": 323.0, "optB88-vdW": 323.0, "RPBE": 548.0}, {"member": "δ-Ni₂Si(100)", "note": "With shared crowding, 473 K. As the precursor lands, a ligand already lets go of much of its hold on the metal, so its binding includes that, and its first barriers aren't those of the whole molecule. Whether a search finds such a form is partly chance, and can make similar precursors' binding differ by over 2 eV. The precursor's carbon has no sink in the model's main runs, so any that stays shuts the face, and limits the growth by assumption. A lack of deposition by the precursor alone, or a window's upper end, is therefore no sign that it's stable. In the other limit, if its carbon can also become graphite with no barrier, which may be too easy, the precursor alone first goes on depositing at 475 °C in rev-vdW-DF2. Only bare C atoms and chains become graphite, so any other fragments can jam the face, and delay that by over 100 K.", "rev-vdW-DF2": 398.0, "r²SCAN+rVV10": 423.0, "optB88-vdW": 373.0, "RPBE": 373.0}], "agreement": {"margin": 25.0, "all methods but RPBE": {"on_each_member's_sign": {"agree": 4, "disagree": 0}, "on_each_pair's_order": {"agree": 4, "disagree": 0, "too_close_to_tell": 2}}, "all methods": {"on_each_member's_sign": {"agree": 4, "disagree": 0}, "on_each_pair's_order": {"agree": 2, "disagree": 3, "too_close_to_tell": 1}}, "r²SCAN+rVV10 against rev-vdW-DF2": {"on_each_member's_sign": {"agree": 4, "disagree": 0}, "on_each_pair's_order": {"agree": 4, "disagree": 0, "too_close_to_tell": 2}, "mean_difference": 6.25, "mean_absolute_difference_as_percent_of_the_mean_size": 1.8, "mean_absolute_difference_in_changes_between_members_as_percent_of_their_mean_size": 27.3}, "optB88-vdW against rev-vdW-DF2": {"on_each_member's_sign": {"agree": 4, "disagree": 0}, "on_each_pair's_order": {"agree": 4, "disagree": 0, "too_close_to_tell": 2}, "mean_difference": -6.25, "mean_absolute_difference_as_percent_of_the_mean_size": 1.8, "mean_absolute_difference_in_changes_between_members_as_percent_of_their_mean_size": 27.3}, "RPBE against rev-vdW-DF2": {"on_each_member's_sign": {"agree": 4, "disagree": 0}, "on_each_pair's_order": {"agree": 2, "disagree": 2, "too_close_to_tell": 2}, "mean_difference": 68.8, "mean_absolute_difference_as_percent_of_the_mean_size": 22.9, "mean_absolute_difference_in_changes_between_members_as_percent_of_their_mean_size": 300.0}}}, {"quantity": "the lowest temperature at which the precursor by itself goes on depositing if its carbon can also become graphite with no barrier, in K", "methods_and_checks": ["Our own mean-field simulations of thermal ALD on one face of the film, every 25 °C from 50 to 650 °C, with rate constants from plane-wave DFT: rev-vdW-DF2's structures and vibrations, and each functional's single points. Doses are 10 Pa of the precursor for 2 s and 100 Pa of each co-reactant for 10 s. optB88-vdW is close kin to rev-vdW-DF2, and RPBE has no dispersion, which can give a molecule a false barrier to landing. The model has only the film's own surface and buries free carbon only where a quantity says so, so it can miss the decomposition that ends a real window. It assumes that by-products never return, so that an uphill cycle can run, that a dose of Si or B limits itself, and that just one layer of a compound film can react in a cycle, and mixes freely. It also assumes that H and a co-reactant's own species don't crowd the precursor's, though in DFT's layers they do. Many windows rest on that, so a note gives rev-vdW-DF2's value with shared crowding where it differs. Each cycle has its own list of steps, whose choice can change a carbon-bearing precursor's growth hundreds of times, and decide whether there is any. A full layer can jam, since a step's products need their whole size in it, which can give a false lack of growth. Growth can be very sensitive to those sizes: making one residue 7% smaller cut one cycle's a hundredfold, and giving fragments that differ only in H their own sizes, in place of one, moved some onsets by over 200 K, in several functionals alike. Growth counts as the film's where it's near its composition, the precursor doesn't go on depositing with its residues, and no one foreign solid stays favoured, with over one atom a nm² of its foreign elements on the face, through all the doses (in unlimited growth, the precursor's) of the last cycle, or of most of the last ones where they swing. One usually is after some dose, so a real film may be impure. Growth doesn't count as self-limited where a longer dose of the precursor, or of a co-reactant with Al or Zn, was found to raise the deposit steeply, to several layers. All four functionals put every checked deposition from a halide, a carbonyl or RuO4 too far uphill, by about half of its enthalpy's mean size, so a lack of growth, or etching, may be false even where they agree. This model missed our pass mark against published processes (70% of each outcome right, and temperatures within 50 K, better than guessing their median and 75% in order). So did an earlier version, whose cases guided its changes. It ran at its own doses, on flat faces, and is fitted to no case, but wasn't built blind to any. Growth counted, self-limited or not, at any temperature that the paper tried, unless one foreign solid stayed favoured. The figures are rev-vdW-DF2's. Its new cases are too few for a pass. Of 6 processes that grew the metal, it grew it in 3, but all of those are just old cases with one more dose. In 6 that grew an oxide or a nitride, it grew no metal, but nothing else either. For 7 precursors, its temperatures of decomposition were a mean 219 K from the published ones (42% of the absolute temperature; +162 K with its sign), or 120 K (23%; +40 K) if their carbon can become graphite, against 85 K for guessing their median. Many of the published ones are only upper bounds, and one is disputed. On the old cases, which are no test of the changes, it grew the metal in 19 of the 24 that did (RPBE in 4, and rev-vdW-DF2 in 2 if every adsorbate crowds every other), and wrongly in 3 of the 11 that didn't. It was off by 78 K (16%; +58 K) in 18 lowest reported temperatures of growth, against 47 K for guessing, and by 267 K (50%; +255 K) in 8 of decomposition, or 126 K (24%; +37 K) with graphite, against 86 K. Temperatures outside 50 to 650 °C count as those ends, and without graphite 9 of the 15 precursors didn't decompose below 650 °C. Most of the processes that grew the metal burn the ligands of Ru, Rh or Ir, and none confirms the model's growth from a chloride, or of a silicide or an aluminide. The model also missed our pass mark on published processes for Co, Cu, Ni, Pt, W and four nitrides, with no silicide or aluminide among them. They were listed beforehand, but the model was then changed after runs on closely related cycles, and a few weren't calculated. In rev-vdW-DF2 it grew the metal in 13 of 15 that did (7 if every adsorbate crowds every other, and 4 in RPBE), though two of those were only a Cu precursor's own decomposition. The count stayed at 13 until more of nitrogen's steps were added, which made it 14, but that came after these results had been seen, so the gain is no test. It grew the metal in just 2 of 12 more that had been set aside as poorer tests. It grew a conducting nitride in 2 of 10 that did, and only from 450 °C. Of 28 that gave an oxide, another nitride or nothing, it wrongly grew the conductor in 11 (4 with that crowding), and nothing in 14. With O₂ or O₃ as the only co-reactant, all 12 processes of Co, Cu, Ni and W really gave oxides, but it gave the metal in 7. It was off by a mean 122 K (23% of the absolute temperature; +89 K with its sign) in 11 lowest reported temperatures of growth, most of all on the nitrides, against 79 K for guessing their median. In 11 temperatures of decomposition, many only bounds and none on Cu or Ni, it was off by 264 K (51%; +264 K), or 135 K (26%; +84 K) with graphite, against 66 K. Those figures count as 650 °C the 2 that didn't grow below that, and the 7 that didn't decompose (1 with graphite)."], "members": [{"member": "NiSi(010)", "note": "No temperature can be given in rev-vdW-DF2, r²SCAN+rVV10, optB88-vdW and RPBE. Any metal from the precursor by itself grows at this compound face's rates, though it would soon cover the face, so such growth may be false. The precursor's carbon has no sink in the model's main runs, so any that stays shuts the face, and limits the growth by assumption. A lack of deposition by the precursor alone, or a window's upper end, is therefore no sign that it's stable. In the other limit, if its carbon can also become graphite with no barrier, which may be too easy, the precursor alone still stops up to 650 °C in rev-vdW-DF2. Other residues, or fragments that don't reach bare C, can still shut the face, so that is no sign of stability either. Near or below the simulated amounts of N* and O*, DFT's layers rebuild the face or react, so their saturation is unsure, and a real face may go on reacting."}, {"member": "NiSi(111)", "note": "No temperature can be given in rev-vdW-DF2, r²SCAN+rVV10, optB88-vdW and RPBE. With shared crowding, 798 K. The precursor's carbon has no sink in the model's main runs, so any that stays shuts the face, and limits the growth by assumption. A lack of deposition by the precursor alone, or a window's upper end, is therefore no sign that it's stable. In the other limit, if its carbon can also become graphite with no barrier, which may be too easy, the precursor alone still stops up to 650 °C in rev-vdW-DF2. Other residues, or fragments that don't reach bare C, can still shut the face, so that is no sign of stability either. Near or below the simulated amounts of (Cp)*, N* and O*, DFT's layers rebuild the face or react, so their saturation is unsure, and a real face may go on reacting."}, {"member": "NiSi₂(111)", "note": "No temperature can be given in rev-vdW-DF2, optB88-vdW and RPBE. With shared crowding, 898 K. Any metal from the precursor by itself grows at this compound face's rates, though it would soon cover the face, so such growth may be false. The precursor's carbon has no sink in the model's main runs, so any that stays shuts the face, and limits the growth by assumption. A lack of deposition by the precursor alone, or a window's upper end, is therefore no sign that it's stable. In the other limit, if its carbon can also become graphite with no barrier, which may be too easy, the precursor alone still stops up to 650 °C in rev-vdW-DF2. Other residues, or fragments that don't reach bare C, can still shut the face, so that is no sign of stability either. Near or below the simulated amounts of N* and O*, DFT's layers rebuild the face or react, so their saturation is unsure, and a real face may go on reacting.", "r²SCAN+rVV10": 923.0}, {"member": "δ-Ni₂Si(100)", "note": "With shared crowding, 723 K. As the precursor lands, a ligand already lets go of much of its hold on the metal, so its binding includes that, and its first barriers aren't those of the whole molecule. Whether a search finds such a form is partly chance, and can make similar precursors' binding differ by over 2 eV. The precursor's carbon has no sink in the model's main runs, so any that stays shuts the face, and limits the growth by assumption. A lack of deposition by the precursor alone, or a window's upper end, is therefore no sign that it's stable. In the other limit, if its carbon can also become graphite with no barrier, which may be too easy, the precursor alone first goes on depositing at 475 °C in rev-vdW-DF2. Only bare C atoms and chains become graphite, so any other fragments can jam the face, and delay that by over 100 K.", "rev-vdW-DF2": 748.0, "r²SCAN+rVV10": 748.0, "optB88-vdW": 748.0, "RPBE": 698.0}]}, {"quantity": "the width of the film's window of self-limited growth up to 400 °C, in K (25 for each temperature in it)", "methods_and_checks": ["Our own mean-field simulations of thermal ALD on one face of the film, every 25 °C from 50 to 650 °C, with rate constants from plane-wave DFT: rev-vdW-DF2's structures and vibrations, and each functional's single points. Doses are 10 Pa of the precursor for 2 s and 100 Pa of each co-reactant for 10 s. optB88-vdW is close kin to rev-vdW-DF2, and RPBE has no dispersion, which can give a molecule a false barrier to landing. The model has only the film's own surface and buries free carbon only where a quantity says so, so it can miss the decomposition that ends a real window. It assumes that by-products never return, so that an uphill cycle can run, that a dose of Si or B limits itself, and that just one layer of a compound film can react in a cycle, and mixes freely. It also assumes that H and a co-reactant's own species don't crowd the precursor's, though in DFT's layers they do. Many windows rest on that, so a note gives rev-vdW-DF2's value with shared crowding where it differs. Each cycle has its own list of steps, whose choice can change a carbon-bearing precursor's growth hundreds of times, and decide whether there is any. A full layer can jam, since a step's products need their whole size in it, which can give a false lack of growth. Growth can be very sensitive to those sizes: making one residue 7% smaller cut one cycle's a hundredfold, and giving fragments that differ only in H their own sizes, in place of one, moved some onsets by over 200 K, in several functionals alike. Growth counts as the film's where it's near its composition, the precursor doesn't go on depositing with its residues, and no one foreign solid stays favoured, with over one atom a nm² of its foreign elements on the face, through all the doses (in unlimited growth, the precursor's) of the last cycle, or of most of the last ones where they swing. One usually is after some dose, so a real film may be impure. Growth doesn't count as self-limited where a longer dose of the precursor, or of a co-reactant with Al or Zn, was found to raise the deposit steeply, to several layers. All four functionals put every checked deposition from a halide, a carbonyl or RuO4 too far uphill, by about half of its enthalpy's mean size, so a lack of growth, or etching, may be false even where they agree. This model missed our pass mark against published processes (70% of each outcome right, and temperatures within 50 K, better than guessing their median and 75% in order). So did an earlier version, whose cases guided its changes. It ran at its own doses, on flat faces, and is fitted to no case, but wasn't built blind to any. Growth counted, self-limited or not, at any temperature that the paper tried, unless one foreign solid stayed favoured. The figures are rev-vdW-DF2's. Its new cases are too few for a pass. Of 6 processes that grew the metal, it grew it in 3, but all of those are just old cases with one more dose. In 6 that grew an oxide or a nitride, it grew no metal, but nothing else either. For 7 precursors, its temperatures of decomposition were a mean 219 K from the published ones (42% of the absolute temperature; +162 K with its sign), or 120 K (23%; +40 K) if their carbon can become graphite, against 85 K for guessing their median. Many of the published ones are only upper bounds, and one is disputed. On the old cases, which are no test of the changes, it grew the metal in 19 of the 24 that did (RPBE in 4, and rev-vdW-DF2 in 2 if every adsorbate crowds every other), and wrongly in 3 of the 11 that didn't. It was off by 78 K (16%; +58 K) in 18 lowest reported temperatures of growth, against 47 K for guessing, and by 267 K (50%; +255 K) in 8 of decomposition, or 126 K (24%; +37 K) with graphite, against 86 K. Temperatures outside 50 to 650 °C count as those ends, and without graphite 9 of the 15 precursors didn't decompose below 650 °C. Most of the processes that grew the metal burn the ligands of Ru, Rh or Ir, and none confirms the model's growth from a chloride, or of a silicide or an aluminide. The model also missed our pass mark on published processes for Co, Cu, Ni, Pt, W and four nitrides, with no silicide or aluminide among them. They were listed beforehand, but the model was then changed after runs on closely related cycles, and a few weren't calculated. In rev-vdW-DF2 it grew the metal in 13 of 15 that did (7 if every adsorbate crowds every other, and 4 in RPBE), though two of those were only a Cu precursor's own decomposition. The count stayed at 13 until more of nitrogen's steps were added, which made it 14, but that came after these results had been seen, so the gain is no test. It grew the metal in just 2 of 12 more that had been set aside as poorer tests. It grew a conducting nitride in 2 of 10 that did, and only from 450 °C. Of 28 that gave an oxide, another nitride or nothing, it wrongly grew the conductor in 11 (4 with that crowding), and nothing in 14. With O₂ or O₃ as the only co-reactant, all 12 processes of Co, Cu, Ni and W really gave oxides, but it gave the metal in 7. It was off by a mean 122 K (23% of the absolute temperature; +89 K with its sign) in 11 lowest reported temperatures of growth, most of all on the nitrides, against 79 K for guessing their median. In 11 temperatures of decomposition, many only bounds and none on Cu or Ni, it was off by 264 K (51%; +264 K), or 135 K (26%; +84 K) with graphite, against 66 K. Those figures count as 650 °C the 2 that didn't grow below that, and the 7 that didn't decompose (1 with graphite)."], "members": [{"member": "NiSi(010)", "note": "Any metal from the precursor by itself grows at this compound face's rates, though it would soon cover the face, so such growth may be false. The precursor's carbon has no sink in the model's main runs, so any that stays shuts the face, and limits the growth by assumption. A lack of deposition by the precursor alone, or a window's upper end, is therefore no sign that it's stable. In the other limit, if its carbon can also become graphite with no barrier, which may be too easy, the precursor alone still stops up to 650 °C in rev-vdW-DF2. Other residues, or fragments that don't reach bare C, can still shut the face, so that is no sign of stability either. Near or below the simulated amounts of N* and O*, DFT's layers rebuild the face or react, so their saturation is unsure, and a real face may go on reacting.", "rev-vdW-DF2": 0.0, "r²SCAN+rVV10": 0.0, "optB88-vdW": 0.0, "RPBE": 0.0}, {"member": "NiSi(111)", "note": "The precursor's carbon has no sink in the model's main runs, so any that stays shuts the face, and limits the growth by assumption. A lack of deposition by the precursor alone, or a window's upper end, is therefore no sign that it's stable. In the other limit, if its carbon can also become graphite with no barrier, which may be too easy, the precursor alone still stops up to 650 °C in rev-vdW-DF2. Other residues, or fragments that don't reach bare C, can still shut the face, so that is no sign of stability either. Near or below the simulated amounts of (Cp)*, N* and O*, DFT's layers rebuild the face or react, so their saturation is unsure, and a real face may go on reacting.", "rev-vdW-DF2": 0.0, "r²SCAN+rVV10": 0.0, "optB88-vdW": 0.0, "RPBE": 0.0}, {"member": "NiSi₂(111)", "note": "Any metal from the precursor by itself grows at this compound face's rates, though it would soon cover the face, so such growth may be false. The precursor's carbon has no sink in the model's main runs, so any that stays shuts the face, and limits the growth by assumption. A lack of deposition by the precursor alone, or a window's upper end, is therefore no sign that it's stable. In the other limit, if its carbon can also become graphite with no barrier, which may be too easy, the precursor alone still stops up to 650 °C in rev-vdW-DF2. Other residues, or fragments that don't reach bare C, can still shut the face, so that is no sign of stability either. Near or below the simulated amounts of N* and O*, DFT's layers rebuild the face or react, so their saturation is unsure, and a real face may go on reacting.", "rev-vdW-DF2": 0.0, "r²SCAN+rVV10": 0.0, "optB88-vdW": 0.0, "RPBE": 0.0}, {"member": "δ-Ni₂Si(100)", "note": "As the precursor lands, a ligand already lets go of much of its hold on the metal, so its binding includes that, and its first barriers aren't those of the whole molecule. Whether a search finds such a form is partly chance, and can make similar precursors' binding differ by over 2 eV. The precursor's carbon has no sink in the model's main runs, so any that stays shuts the face, and limits the growth by assumption. A lack of deposition by the precursor alone, or a window's upper end, is therefore no sign that it's stable. In the other limit, if its carbon can also become graphite with no barrier, which may be too easy, the precursor alone first goes on depositing at 475 °C in rev-vdW-DF2. Only bare C atoms and chains become graphite, so any other fragments can jam the face, and delay that by over 100 K. Near or below the simulated amounts of Si*, DFT's layers rebuild the face or react, so their saturation is unsure, and a real face may go on reacting.", "rev-vdW-DF2": 0.0, "r²SCAN+rVV10": 0.0, "optB88-vdW": 0.0, "RPBE": 0.0}], "agreement": {"margin": 25.0, "all methods but RPBE": {"on_each_member's_sign": {"agree": 0, "disagree": 0, "too_close_to_tell": 4}, "on_each_pair's_order": {"agree": 0, "disagree": 0, "too_close_to_tell": 6}}, "all methods": {"on_each_member's_sign": {"agree": 0, "disagree": 0, "too_close_to_tell": 4}, "on_each_pair's_order": {"agree": 0, "disagree": 0, "too_close_to_tell": 6}}, "r²SCAN+rVV10 against rev-vdW-DF2": {"on_each_member's_sign": {"agree": 0, "disagree": 0, "too_close_to_tell": 4}, "on_each_pair's_order": {"agree": 0, "disagree": 0, "too_close_to_tell": 6}, "mean_difference": 0.0, "mean_absolute_difference_as_percent_of_the_mean_size": null, "mean_absolute_difference_in_changes_between_members_as_percent_of_their_mean_size": null}, "optB88-vdW against rev-vdW-DF2": {"on_each_member's_sign": {"agree": 0, "disagree": 0, "too_close_to_tell": 4}, "on_each_pair's_order": {"agree": 0, "disagree": 0, "too_close_to_tell": 6}, "mean_difference": 0.0, "mean_absolute_difference_as_percent_of_the_mean_size": null, "mean_absolute_difference_in_changes_between_members_as_percent_of_their_mean_size": null}, "RPBE against rev-vdW-DF2": {"on_each_member's_sign": {"agree": 0, "disagree": 0, "too_close_to_tell": 4}, "on_each_pair's_order": {"agree": 0, "disagree": 0, "too_close_to_tell": 6}, "mean_difference": 0.0, "mean_absolute_difference_as_percent_of_the_mean_size": null, "mean_absolute_difference_in_changes_between_members_as_percent_of_their_mean_size": null}}}]}